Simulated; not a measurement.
{"formula": "Cs3Ag3Ta2S8", "space_group": "C2", "property": "orbital make-up of the electronic states", "method": {"name": "r²SCAN+rVV10, with Löwdin's projections of the states", "program": "our DFT code", "known_error": "In our tests on 61 crystals, our DFT code and VASP agreed within 0.05 eV on a centre and 1 point on a share nine times in ten, but another choice of orbitals often changes a share by 10 to 60% of itself, and typically moves a centre by 0.1 eV, or by 0.3 for an early metal's d and 0.7 for a metal's p."}, "notes": ["Our DFT code projects the states on free atoms' orbitals, made orthogonal by Löwdin's method, and our own script averages over energy, so counts and shares are approximate.", "A shell's centre is the mean energy of the middle 80% of its filled states, over all its element's atoms, and its marks are the means around their 10% and 90% points. Its count includes its share of the bonds, so a formally empty shell has one too.", "Energies are from the valence-band top, and states are counted down to −12 eV, or −17 for Cs 5p, Ta 5d and S 3p. A shell may have gaps between its marks, so its centre is a mean and needn't be a level. Weight in a distant band can pull a mark far out, and the centre too.", "The shares of the highest filled and the lowest empty state are means over any states that are degenerate with them. Those within 0.3 eV can differ, since a flatter band nearby can outweigh that state.", "The rest of the states lies in shells that aren't named, such as most elements' outer s, or in no orbital, as between the atoms. Most metals' empty p shells aren't projected on, so their neighbours' counts and shares take in part of that weight.", "The empty d shell of Cs isn't projected on, so the other atoms' shares take in part of that weight.", "These states are calculated without spin–orbit coupling, which would split Cs 5p and Ta 5d.", "The remaining notes are on the crystal's structure and ground state.", "r²SCAN+rVV10 puts Cu's and Ag's filled d levels too high, so such a compound's gap is typically 0.6 to 1.1 eV too narrow, and can close."], "structure": {"cell": {"a": 21.085, "b": 5.956, "c": 7.547, "beta": 95.81}, "sites": [["Cs", "2a", 0, 0, 0], ["Cs", "4c", 0.1768, 0.5526, 0.1881], ["Ag", "2b", 0, 0.2816, 0.5], ["Ag", "4c", 0.1308, 0.7861, 0.6695], ["Ta", "4c", 0.1322, 0.2847, 0.6882], ["S", "4c", 0.0488, 0.5021, 0.7714], ["S", "4c", 0.1016, 0.0806, 0.4313], ["S", "4c", 0.1632, 0.0572, 0.9238], ["S", "4c", 0.2175, 0.4996, 0.6418]], "relaxed_in": "r²SCAN+rVV10", "starting_structure": "a guess, made by putting other elements into another crystal's structure, and relaxing or resizing it with learned potentials"}, "values": {"filled_shells": {"Cs 5p": {"electrons_per_atom": 6.0, "centre_eV": -7.86, "lower_mark_eV": -8.1, "upper_mark_eV": -7.6}, "Ag 4d": {"electrons_per_atom": 9.7, "centre_eV": -3.51, "lower_mark_eV": -4.6, "upper_mark_eV": -1.5}, "Ta 5d": {"electrons_per_atom": 3.8, "centre_eV": null, "lower_mark_eV": null, "upper_mark_eV": -1.8}, "S 3p": {"electrons_per_atom": 4.7, "centre_eV": -2.37, "lower_mark_eV": -4.4, "upper_mark_eV": -0.6}}, "shares_within_0.3_eV_of_the_valence_band_top_percent": {"S 3p": 75, "Ag 4d": 22, "Ta 5d": 1, "the rest": 3}, "shares_within_0.3_eV_of_the_conduction_band_bottom_percent": {"Ta 5d": 53, "S 3p": 27, "Ag 4d": 2, "the rest": 17}, "shares_of_the_highest_filled_state_percent": {"S 3p": 75, "Ag 4d": 23, "the rest": 2}, "shares_of_the_lowest_empty_state_percent": {"Ta 5d": 50, "S 3p": 22, "Ag 4d": 1, "the rest": 27}}, "ground_state": {"method": "r²SCAN+rVV10", "program": "our DFT code", "energy_above_hull_meV_per_atom": 0, "magnetic_order": "none"}, "notes_on_the_results": {"notes": ["Part of Ta 5d lies far down, among the s bands, which pull its lower mark down to −9.2 eV, and can pull its centre too, which comes out at −3.21 eV, so neither is given as a value.", "The highest energy at which Cs 5p holds most of the states is −7.69 eV, and the next band begins 2.55 eV above that."]}, "run_times": {"this_property": ["Our DFT code, r²SCAN+rVV10 single point with density of states (16 atoms, 100 k-points, 800-point k-mesh for the density of states): 3.2 min on 16 vCPUs (Intel Xeon)."]}}